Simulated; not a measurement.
{"property": "wetting of a surface by a metal: the energies of its first pseudomorphic layers", "metal": "V", "substrate": "Os(0001)", "series": ["Whole layers on Os(0001), by the metal", "Whole layers of V, by the substrate"], "slab": "The slab was cut from the bulk crystal, and its lowest 2 atoms are held. Its cell has 8 atoms.", "method": "Plane-wave PAW DFT, with a dipole correction, a 17×17 k-mesh and 0.15 eV of Gaussian smearing, from which the energies are extrapolated to none. r²SCAN+rVV10 (cutoff 570 eV) chose the structures. PBEsol (420 eV), rev-vdW-DF2 (420 eV) and RPBE (420 eV) relaxed those again wherever they give a value, with no wider search. Each of these has its own lattice constant, with r²SCAN+rVV10's c/a. In the DFT code each final energy had a search for lower electronic states with collinear spins, which doesn't try every magnetic order. There is no spin–orbit, zero-point or thermal term, and no vibrations were calculated. The free atom is in each method's lowest state, which needn't be the real atom's.", "search": "Each layer has one atom in the face's smallest cell. It was relaxed from each deep hollow of the best stack so far. Each method then relaxed the best again from a shifted start with no symmetry, while the other places may be saddles. The buried layer began as the first, with its atom and the substrate's top one swapped. The face's smallest cell allows nothing with a longer period, such as a slightly denser or looser layer, a dislocation, a ripple, or an alloy or antiferromagnetic order within a layer, any of which could lie lower. The clean face is unreconstructed too, which favours wetting where the real one reconstructs.", "definitions": "A layer's energy is the best stack's with it less the best without it, for each atom, over the unstrained bulk metal. If the first is negative, a whole layer is lower than large islands on this bare surface, so the metal wets it in equilibrium. If it's positive, this pseudomorphic layer alone doesn't wet.", "known_errors": "This method missed our own mark against measurements. In r²SCAN+rVV10 the first layer's sign gave the observed growth in 29 of 35 pairs, and wrongly said 'wets' in 1 and 'does not wet' in 5, while guessing that metals alone are wetted gets 29. Most of the latter misses are cobalt's. Real growth needn't be in equilibrium, and no nitride or carbide was among those pairs. On twelve of their own faces, metals' layers, which should be zero, were within 0.04 eV of it (about 1% of their cohesive energies). The smallest cell can hold a layer that isn't stable. Growing a stack layer by layer can miss a lower one. ", "doubts": ["Some of these results are doubtful; see the notes after them."], "layers'_energies_over_the_bulk_metal_eV": {"layer 1": {"r²SCAN+rVV10": -0.16, "PBEsol": -0.04, "rev-vdW-DF2": -0.04, "RPBE": -0.05}, "layer 2": {"r²SCAN+rVV10": -0.12, "PBEsol": -0.13, "rev-vdW-DF2": -0.15, "RPBE": -0.11}, "layer 3": {"r²SCAN+rVV10": 0.09, "PBEsol": 0.1, "rev-vdW-DF2": 0.09, "RPBE": 0.09}}, "agreement_on_the_sign": {"layer 1": "too close to tell, as a value is within 0.04 eV of zero", "layer 2": "all 4 methods agree", "layer 3": "all 4 methods agree"}, "first_layer's_change_of_the_surface_energy_J_per_m2": {"r²SCAN+rVV10": -0.39, "PBEsol": -0.09, "rev-vdW-DF2": -0.11, "RPBE": -0.11}, "first_layer's_binding_against_free_atoms_eV": {"r²SCAN+rVV10": 5.07, "PBEsol": 6.01, "rev-vdW-DF2": 5.61, "RPBE": 4.88}, "first_layer_buried_under_the_substrate's_top_layer_over_lying_on_it_eV": {"r²SCAN+rVV10": -0.37, "PBEsol": -0.4, "rev-vdW-DF2": -0.43, "RPBE": -0.43}, "free_atom's_unpaired_electrons": {"r²SCAN+rVV10": 5.0, "PBEsol": 5.0, "rev-vdW-DF2": 5.0, "RPBE": 5.0}, "bulk_metal_cohesive_energy_eV": {"r²SCAN+rVV10": 4.91, "PBEsol": 5.97, "rev-vdW-DF2": 5.56, "RPBE": 4.83}, "in_r²SCAN+rVV10": {"surface_cell_ang": [[2.731, 0.0], [1.365, 2.365]], "bulk_metal": "bcc, with a = 2.975 Å", "principal_strains_of_the_layers_percent": {"against its own bcc (110)": [12.4, -8.2], "against fcc (111) at the same volume per atom": [3.0, 3.0]}, "clean_slab": {"work_function_eV": 5.43}, "with 1 layer": {"neighbours_beneath_from_the_first_layer_up": ["3 Os at 2.60 Å, and straight above Os at a depth of 4.25 Å"], "top_layer's_other_places_over_this_one_eV": {"3 Os at 2.63 Å": 0.11}, "bader_charges_from_the_first_layer_up_e": [0.46], "Hirshfeld_moments_from_the_first_layer_up_muB": [1.87], "top_layer's_d_band_centre_within_-10_to_8_eV_of_the_Fermi_level_eV": 0.49, "work_function_eV": 4.54, "atoms_ang": ["Os 0.000 0.000 2.000", "Os 2.731 1.577 4.155", "Os 0.000 0.000 6.295", "Os 2.731 1.577 8.466", "Os 0.000 0.000 10.622", "Os 2.731 1.577 12.768", "Os 0.000 0.000 14.910", "Os 2.730 1.577 17.097", "V 4.097 2.364 19.162"]}, "with 2 layers": {"neighbours_beneath_from_the_first_layer_up": ["2 Os at 2.61 Å and 1 Os at 2.81 Å", "2 V at 2.41 Å"], "bader_charges_from_the_first_layer_up_e": [0.54, -0.1], "Hirshfeld_moments_from_the_first_layer_up_muB": [0.27, -1.49], "top_layer's_d_band_centre_within_-10_to_8_eV_of_the_Fermi_level_eV": 0.68, "work_function_eV": 4.22, "atoms_ang": ["Os 0.000 0.000 2.000", "Os 2.731 1.577 4.155", "Os 0.000 -0.001 6.296", "Os 2.731 1.574 8.467", "Os 0.000 -0.001 10.617", "Os 2.730 1.577 12.769", "Os 0.000 0.010 14.918", "Os 2.731 1.587 17.071", "V 4.094 2.148 19.224", "V 5.459 2.241 21.203"]}, "with 3 layers": {"neighbours_beneath_from_the_first_layer_up": ["2 Os at 2.56 Å", "1 V at 2.47 Å and 1 V at 2.48 Å", "2 V at 2.42 Å, and straight above V at a depth of 4.06 Å"], "bader_charges_from_the_first_layer_up_e": [0.42, 0.11, -0.09], "Hirshfeld_moments_from_the_first_layer_up_muB": [-0.04, 0.17, -1.37], "top_layer's_d_band_centre_within_-10_to_8_eV_of_the_Fermi_level_eV": 0.69, "work_function_eV": 4.36, "atoms_ang": ["Os 0.000 0.000 2.000", "Os 2.731 1.577 4.155", "Os 0.000 -0.001 6.296", "Os 2.731 1.575 8.467", "Os 0.000 -0.001 10.617", "Os 2.731 1.577 12.768", "Os 0.001 0.014 14.918", "Os 2.731 1.597 17.076", "V 4.098 1.868 19.220", "V 5.464 1.946 21.282", "V 6.831 1.965 23.276"]}, "with the buried layer": {"top_atoms_ang": ["Os 2.733 1.578 12.760", "Os 0.008 0.004 14.934", "V 2.506 1.442 17.044", "Os 5.418 3.126 19.000"]}}, "notes_on_the_results": {"doubts": ["The program questioned the state or energy of the free atom in PBEsol (fractionally_occupied_shell) and the free atom in rev-vdW-DF2 (fractionally_occupied_shell)."]}, "run_times": ["r²SCAN+rVV10 relaxation of a bulk metal in the DFT code, 2 runs (1 to 2 atoms): 18 to 23 s each on 8 vCPUs (AMD EPYC).", "r²SCAN+rVV10 relaxation of a clean slab (8 atoms): 87 s on 16 vCPUs (AMD EPYC).", "r²SCAN+rVV10 relaxation of whole layers, with the search for lower states, in the DFT code, 10 runs (9 to 11 atoms): 330 to 1,328 s each on 8 vCPUs (AMD EPYC).", "r²SCAN+rVV10 relaxation of whole layers from a shifted start, with no symmetry, in the DFT code, 4 runs (9 to 11 atoms): 153 to 312 s each on 8 vCPUs (AMD EPYC).", "PBEsol relaxation of a bulk metal in the DFT code, 2 runs (1 to 2 atoms): 9 to 11 s each on 8 vCPUs (AMD EPYC).", "PBEsol relaxation of a clean slab (8 atoms): 6 s on 16 vCPUs (AMD EPYC).", "PBEsol relaxation of whole layers, with the search for lower states, in the DFT code, 4 runs (9 to 11 atoms): 148 to 504 s each on 8 vCPUs (AMD EPYC, Intel Xeon).", "PBEsol relaxation of whole layers from a shifted start, with no symmetry, in the DFT code, 4 runs (9 to 11 atoms): 92 to 172 s each on 8 vCPUs (AMD EPYC, Intel Xeon).", "rev-vdW-DF2 relaxation of a bulk metal in the DFT code, 2 runs (1 to 2 atoms): 11 to 17 s each on 8 vCPUs (AMD EPYC).", "rev-vdW-DF2 relaxation of a clean slab (8 atoms): 6 s on 16 vCPUs (AMD EPYC).", "rev-vdW-DF2 relaxation of whole layers, with the search for lower states, in the DFT code, 4 runs (9 to 11 atoms): 167 to 484 s each on 8 vCPUs (AMD EPYC).", "rev-vdW-DF2 relaxation of whole layers from a shifted start, with no symmetry, in the DFT code, 4 runs (9 to 11 atoms): 81 to 139 s each on 8 vCPUs (AMD EPYC).", "RPBE relaxation of a bulk metal in the DFT code, 2 runs (1 to 2 atoms): 9 to 10 s each on 8 vCPUs (AMD EPYC).", "RPBE relaxation of a clean slab (8 atoms): 6 s on 16 vCPUs (AMD EPYC).", "RPBE relaxation of whole layers, with the search for lower states, in the DFT code, 4 runs (9 to 11 atoms): 160 to 281 s each on 8 vCPUs (AMD EPYC).", "RPBE relaxation of whole layers from a shifted start, with no symmetry, in the DFT code, 4 runs (9 to 11 atoms): 75 to 252 s each on 8 vCPUs (AMD EPYC).", "r²SCAN+rVV10 single point of a clean slab, with the search for lower states, in the DFT code (8 atoms): 70 s on 16 vCPUs (AMD EPYC).", "r²SCAN+rVV10 states of a free atom in the DFT code (1 atoms): 83 s on 8 vCPUs (AMD EPYC).", "PBEsol single point of a clean slab, with the search for lower states, in the DFT code (8 atoms): 37 s on 16 vCPUs (AMD EPYC).", "PBEsol states of a free atom in the DFT code (1 atoms): 22 s on 8 vCPUs (AMD EPYC).", "rev-vdW-DF2 single point of a clean slab, with the search for lower states, in the DFT code (8 atoms): 38 s on 16 vCPUs (AMD EPYC).", "rev-vdW-DF2 states of a free atom in the DFT code (1 atoms): 48 s on 8 vCPUs (AMD EPYC).", "RPBE single point of a clean slab, with the search for lower states, in the DFT code (8 atoms): 37 s on 16 vCPUs (AMD EPYC).", "RPBE states of a free atom in the DFT code (1 atoms): 31 s on 8 vCPUs (AMD EPYC)."]}